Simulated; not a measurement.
{"step": "CH2OH* → CHOH* + H*", "face": "CoAl(110)", "method": "r²SCAN+rVV10 single points in two plane-wave PAW programs, our DFT code and VASP 6.6.1 (at 600 eV, mostly on its GW or hard potentials, with real-space projectors and from a rough start in RPBE), on a saddle and the minima on its two sides, as rev-vdW-DF2 made them from a learned potential's path. They share the slab of 64 atoms, the k-mesh and the smearing. Both values are without spin, so that they can be compared. rev-vdW-DF2 found no moment at the saddle, though r²SCAN may have a lower, magnetic state. The minima needn't be the lowest states of the reactants and products, and a star marks what is adsorbed. This tests the programs, and says nothing of the functional's own error.", "bonded": {"before": "C to 1 Al and 2 Co; H to 1 Co; O to 1 Al", "top": "C to 1 Al and 2 Co; H to 1 Co; O to 1 Al", "after": "C to 1 Al and 2 Co; H to 2 Co; O to 1 Al"}, "top_above_the_minimum_before_it_eV": {"our DFT code": 0.197, "VASP": 0.203, "difference": "0.006 eV, 3.0% of their mean size"}, "top_above_the_minimum_after_it_eV": {"our DFT code": 0.476, "VASP": 0.474, "difference": "0.002 eV, 0.4% of their mean size"}, "run_times": ["r²SCAN+rVV10 single point on a slab in our DFT code, with a search for lower electronic states, 3 runs (69 atoms): 103 to 107 s each on 16 vCPUs (AMD EPYC)."]}